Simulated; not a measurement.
{"material": "I-42d MgSiAs₂(101) on Pnma Sb₂Se₃(100)", "family": "junctions of semiconductors and insulators", "design": {"substrate": "Sb2Se3", "film": "MgSiAs2", "fit": 1}, "method": "One abrupt interface between two stoichiometric slabs in vacuum, at 0 K, with the film strained to the substrate. Indices are on the axes of each space group's standard setting. Each crystal was relaxed beforehand in r²SCAN+rVV10 in VASP. The learned potential PET-MAD ranked its faces and endings, and with D3 chose the arrangement, and but for magnetic metals and some other magnets set the film's thinning and inner displacements and each slab's far face, which DFT holds as they are. r²SCAN+rVV10 in our DFT code (PAW, 480 eV, dipole correction) relaxed up to 6 Å on each side of the interface, and the same atoms of each slab alone, for up to three pairs of endings. The values are those of the pair with the highest work of separation less the cost of its two cuts, which is the potential's less what the bare slabs gain in DFT. Band edges are those of the unstrained bulk crystals in HSE06, plus any spin–orbit shift from r²SCAN in VASP, lined up by the atoms' potentials in each slab's middle, and followed to the interface along any field there.", "check_against_measurements": {"summary": "The valence offsets were compared with published measurements on 103 pairs, whatever face was measured, and the conduction offsets on 40, many of them derived from measured gaps. They were 0.91 and 0.93 eV off (root mean square). Half of the valence offsets were within 0.38 eV, but 19 missed by over 1 eV, and the worst by 3.9 eV. Sorted afterwards, those with a face that is said to be made neutral by a partly filled plane, or with a warning of a field, did no better than predicting no change, and those with a gap of over 6 eV were about 1.2 eV off. The work and the dipole are unchecked. About a fifth of the library was added after this comparison: most of its magnets, ordered alloys and semimetals, every crystal of over 24 atoms, and those with Pr, Nd or a noble gas.", "properties": {"valence offset": {"bar": "missed, with a mean error in a change of 0.92 eV, against a bar of 0.35 and 1.76 for predicting no change", "least_change_taken_as_resolved": "0.95 eV"}, "conduction offset": {"bar": "missed, with a mean error in a change of 0.70 eV, against a bar of 0.35 and 1.42 for predicting no change", "least_change_taken_as_resolved": "0.95 eV"}}}, "known_limit": "Our DFT code often warns that a k-mesh, which is shifted off Γ, lacks the crystal's symmetry. For 107 bulk crystals with that warning, the HSE06 gaps were within 0.1 eV of VASP's. Its effect on the slabs is untested.", "warnings": ["Nothing tests how far the two crystals would react in time, or whether this interface could be grown. Other faces, endings or oxygen contents can give very different values."], "caution": "Some of these results are doubtful; see the notes after them.", "substrate": {"formula": "Sb2Se3", "space_group": "Pnma", "lattice_lengths_A": [11.993, 3.991, 11.636], "face": "(100)", "cells_in_the_ending": 1, "outer_planes_before_relaxing": "Se, SbSe at 0.9 Å, SbSe at 2.0 Å, SbSe at 3.0 Å", "on_the_relaxed_bare_face": "each element's outermost atom lies at a depth of 0.0 Å for Se and 0.9 Å for Sb", "hse06_gap_eV": 1.34, "r2scan_rvv10_gap_without_spin_orbit_coupling_eV": 1.12, "spin_orbit_coupling_included": true, "bare_ionisation_energy_eV": 5.48, "bare_electron_affinity_eV": 4.14}, "film": {"formula": "MgSiAs2", "space_group": "I-42d", "lattice_lengths_A": [5.901, 5.901, 10.67], "face": "(101)", "cells_in_the_ending": 2, "outer_planes_before_relaxing": "Mg, As at 0.6 Å, Mg at 1.3 Å, As₂ at 2.1 Å", "on_the_relaxed_bare_face": "each element's outermost atom lies at a depth of 0.0 Å for As, 0.7 Å for Mg and 2.1 Å for Si", "note": "The lattice lengths are the unstrained crystal's, and the bare levels the strained film's.", "hse06_gap_eV": 1.76, "r2scan_rvv10_gap_without_spin_orbit_coupling_eV": 1.47, "spin_orbit_coupling_included": true, "bare_ionisation_energy_eV": 5.21, "bare_electron_affinity_eV": 3.45}, "fit": "4 cells of MgSiAs₂(101) on 3 of Sb₂Se₃(100), with [010] along [001], in 139.3 Å² and 280 atoms; the film is strained by −1.4% and −1.8% in the plane and +1.1% along its normal", "values": {"valence_offset_eV": 0.49, "conduction_offset_eV": 0.9, "work_of_separation_J_per_m2": 0.36, "shortest_distance_across_A": 2.42, "interface_dipole_eV": 0.22, "alignment": "staggered (type II), with the lower conduction edge in Sb₂Se₃ and the higher valence edge in MgSiAs₂"}, "standard_errors": {"work_of_separation_J_per_m2": 0.01, "valence_offset_eV": 0.23, "conduction_offset_eV": 0.23, "interface_dipole_eV": 0.2, "shortest_distance_across_A": 0.05}, "definitions": {"valence_offset_eV": "The film's valence edge less the substrate's.", "conduction_offset_eV": "The film's conduction edge less the substrate's.", "work_of_separation_J_per_m2": "The energy to part the interface into two relaxed slabs, with the film still strained.", "shortest_distance_across_A": "The shortest distance between an atom of the substrate and one of the film.", "interface_dipole_eV": "How far joining raises the film's levels against the substrate's, from where a common vacuum level puts them.", "standard_errors": "Rough allowances for tied endings, a field in a slab, charge in r²SCAN's bands or a semimetal's gap on the k-mesh. They aren't statistical, and leave out the method's own error."}, "search": ["the learned potential PET-MAD, with D3's dispersion, relaxed 32 placings of 2 pairs of endings, and has a work of separation of 0.40 J/m² for this one", "Sb₂Se₃ ends, before relaxing and in one cell of its face, in Se, SbSe at 0.9 Å, SbSe at 2.0 Å, SbSe at 3.0 Å", "MgSiAs₂(101) is made neutral by a partly filled outer plane, and ends, before relaxing and in 2 cells of its face, in Mg, As at 0.6 Å, Mg at 1.3 Å, As₂ at 2.1 Å"], "other_endings": ["in the same DFT with MgSiAs₂ ending in As, Mg₂ at 0.6 Å, As₂ at 1.5 Å, Si₂ at 1.9 Å, which ranks 0.01 J/m² behind: valence offset +0.04 eV, conduction offset +0.45 eV, dipole −0.19 eV and work of separation 0.39 J/m², with a bare ionisation energy of 5.25 eV for MgSiAs₂ and As–Se nearest across (its joined cell's furthest atom, of Sb, moved 2.03 Å; less sure, for a rearranged joined cell, a rearranged bare slab and the start of a reaction or of mixing)", "another pair of endings ties with the first, in this ranking or in the potential's alone, so its values could have come first"], "bonding": "shortest distance across 2.42 Å (As–Se, the film's atom first); contacts within 1.17 times their covalent radii and 0.7 Å of both atoms' shortest: As–Se 0.7 per nm² at 2.42 Å, Mg–Se 2.2 per nm² at 2.63–2.87 Å, Si–Sb 0.7 per nm² at 2.77 Å", "structure": {"cell_A": [[0.0, 11.636, 0.0], [-11.974, 0.0, 0.0], [0.0, 0.0, 64.0]], "symbols": "Se Sb Se Se Sb Sb Se Se Sb Se Se Sb Se Se Sb Sb Se Se Sb Se Se Sb Se Se Sb Sb Se Se Sb Se Se Sb Se Se Sb Sb Se Se Sb Se Se Sb Se Se Sb Sb Se Se Sb Se Se Sb Se Se Sb Sb Se Se Sb Se Se Sb Se Se Sb Sb Se Se Sb Se Se Sb Se Se Sb Sb Se Se Sb Se Se Sb Se Se Sb Sb Se Se Sb Se Se Sb Se Se Sb Sb Se Se Sb Se Se Sb Se Se Sb Sb Se Se Sb Se Se Sb Se Se Sb Sb Se Se Sb Se Mg As Mg As As Si Si As As Si Si As As Mg Mg As As Mg Mg As As Si Si As As Si Si As As Mg Mg As As Mg Mg As As Si Si As As Si Si As As Mg Mg As As Mg Mg As As Si Si As As Si Si As As Mg Mg As As Mg Mg As As Si Si As As Si Si As As Mg As Mg Mg As Mg As As Si Si As As Si Si As As Mg Mg As As Mg Mg As As Si Si As As Si Si As As Mg Mg As As Mg Mg As As Si Si As As Si Si As As Mg Mg As As Mg Mg As As Si Si As As Si Si As As Mg Mg As As Mg Mg As As Si Si As As Si Si As As Mg As Mg", "substrate_atoms": 120, "positions_from_the_learned_potential_A": [[-6.99, 2.22, 6.59], [-5.0, 0.53, 7.46], [-5.0, 5.28, 7.41], [-6.99, 10.08, 8.59], [-6.99, 4.04, 8.65], [-4.99, 7.88, 9.57], [-4.99, 1.49, 9.84], [-6.99, 6.42, 10.67], [-6.99, 11.21, 10.91], [-4.99, 9.39, 11.74], [-6.99, 3.57, 12.69], [-4.99, 5.38, 13.47], [-4.99, 0.63, 13.69], [-6.99, 7.3, 14.57], [-6.99, 2.0, 14.86], [-4.99, 9.64, 15.57], [-4.99, 4.33, 15.85], [-6.99, 11.0, 16.74], [-6.99, 6.26, 16.96], [-4.99, 8.07, 17.74], [-6.99, 2.25, 18.69], [-4.99, 0.44, 19.47], [-4.99, 5.18, 19.68], [-6.99, 10.15, 20.57], [-6.99, 3.82, 20.85], [-4.99, 7.81, 21.57], [-4.99, 1.49, 21.85], [-6.99, 6.45, 22.74], [-6.99, 11.2, 22.95], [-4.99, 9.39, 23.73], [-6.92, 3.62, 24.64], [-4.98, 5.43, 25.4], [-4.96, 0.62, 25.73], [-7.01, 7.36, 26.57], [-6.95, 2.19, 26.83], [-4.92, 9.72, 27.58], [-4.98, 4.42, 27.86], [-6.91, 11.19, 28.81], [-6.89, 6.26, 28.92], [-5.08, 8.12, 29.77], [-3.0, 2.22, 6.59], [-1.01, 0.53, 7.46], [-1.0, 5.28, 7.41], [-2.99, 10.08, 8.59], [-3.0, 4.04, 8.65], [-1.0, 7.88, 9.57], [-1.0, 1.49, 9.84], [-3.0, 6.42, 10.67], [-3.0, 11.21, 10.91], [-1.0, 9.39, 11.74], [-2.99, 3.57, 12.69], [-1.0, 5.38, 13.47], [-1.0, 0.63, 13.69], [-2.99, 7.3, 14.57], [-2.99, 2.0, 14.86], [-1.0, 9.64, 15.57], [-1.0, 4.33, 15.85], [-2.99, 11.0, 16.74], [-2.99, 6.26, 16.96], [-1.0, 8.07, 17.74], [-2.99, 2.25, 18.69], [-1.0, 0.44, 19.47], [-1.0, 5.18, 19.68], [-2.99, 10.15, 20.57], [-2.99, 3.82, 20.85], [-1.0, 7.81, 21.57], [-1.0, 1.49, 21.85], [-2.99, 6.45, 22.74], [-2.99, 11.2, 22.95], [-1.0, 9.39, 23.73], [-2.97, 3.59, 24.74], [-0.98, 5.45, 25.36], [-0.97, 0.6, 25.77], [-2.99, 7.45, 26.65], [-2.99, 1.92, 26.85], [-1.02, 9.72, 27.7], [-1.05, 4.4, 27.85], [-2.99, 10.96, 28.94], [-2.92, 6.26, 28.94], [-0.87, 7.87, 29.73], [-10.98, 2.22, 6.59], [-8.99, 0.53, 7.46], [-8.99, 5.28, 7.41], [-10.98, 10.08, 8.59], [-10.98, 4.04, 8.65], [-8.99, 7.88, 9.57], [-8.98, 1.49, 9.84], [-10.98, 6.42, 10.67], [-10.98, 11.21, 10.91], [-8.98, 9.39, 11.74], [-10.98, 3.57, 12.69], [-8.98, 5.38, 13.47], [-8.98, 0.63, 13.69], [-10.98, 7.3, 14.57], [-10.98, 2.0, 14.86], [-8.98, 9.64, 15.57], [-8.98, 4.33, 15.85], [-10.98, 11.0, 16.74], [-10.98, 6.26, 16.96], [-8.98, 8.07, 17.74], [-10.98, 2.25, 18.69], [-8.98, 0.44, 19.47], [-8.98, 5.18, 19.68], [-10.98, 10.15, 20.57], [-10.98, 3.82, 20.85], [-8.98, 7.81, 21.57], [-8.98, 1.49, 21.85], [-10.98, 6.45, 22.74], [-10.98, 11.2, 22.95], [-8.98, 9.39, 23.73], [-11.02, 3.64, 24.68], [-8.97, 5.57, 25.42], [-8.99, 0.72, 25.79], [-10.92, 7.25, 26.59], [-10.97, 2.14, 26.85], [-9.01, 9.98, 27.69], [-8.93, 4.33, 27.72], [-11.05, 11.21, 28.99], [-11.06, 6.02, 28.89], [-9.04, 8.02, 29.63], [-7.53, 1.47, 56.59], [-5.5, 0.21, 57.41], [-3.84, 1.72, 56.14], [-7.86, 9.62, 55.58], [-1.48, 0.55, 55.82], [-5.88, 10.87, 55.35], [-11.88, 1.88, 54.79], [-9.81, 0.89, 54.84], [-4.02, 9.61, 54.57], [-8.11, 2.26, 53.84], [-2.15, 10.87, 53.97], [-6.38, 0.68, 53.49], [-0.3, 9.49, 53.44], [-4.43, 2.15, 52.59], [-10.26, 10.98, 52.72], [-8.54, 9.25, 51.89], [-2.52, 0.48, 51.99], [-6.64, 10.9, 51.32], [-0.65, 2.18, 51.32], [-4.7, 9.42, 50.46], [-10.69, 0.7, 50.46], [-2.95, 10.9, 50.01], [-8.94, 2.17, 50.01], [-7.09, 0.9, 49.35], [-1.1, 9.63, 49.35], [-5.24, 2.17, 48.69], [-11.23, 10.9, 48.69], [-3.49, 0.7, 48.24], [-9.47, 9.43, 48.24], [-1.55, 2.18, 47.39], [-7.54, 10.91, 47.39], [-5.69, 9.22, 46.74], [-11.68, 0.49, 46.74], [-3.84, 10.9, 46.1], [-9.82, 2.18, 46.1], [-1.9, 9.42, 45.24], [-7.88, 0.7, 45.24], [-0.15, 10.9, 44.79], [-6.13, 2.17, 44.79], [-4.28, 0.9, 44.13], [-10.27, 9.63, 44.13], [-2.44, 2.17, 43.47], [-8.42, 10.9, 43.47], [-0.68, 0.7, 43.02], [-6.67, 9.43, 43.02], [-10.72, 2.18, 42.16], [-4.73, 10.91, 42.16], [-2.88, 9.22, 41.52], [-8.87, 0.49, 41.52], [-1.03, 10.9, 40.87], [-7.02, 2.18, 40.87], [-11.07, 9.42, 40.02], [-5.08, 0.7, 40.02], [-9.32, 10.9, 39.56], [-3.33, 2.17, 39.56], [-1.48, 0.9, 38.91], [-7.46, 9.63, 38.91], [-11.61, 2.17, 38.24], [-5.62, 10.9, 38.24], [-9.85, 0.7, 37.79], [-3.86, 9.43, 37.79], [-7.91, 2.18, 36.94], [-1.93, 10.91, 36.94], [-0.07, 9.2, 36.27], [-6.02, 0.53, 36.36], [-10.24, 10.95, 35.61], [-4.34, 2.3, 35.54], [-8.22, 9.5, 34.92], [-2.27, 0.89, 34.88], [-6.44, 10.97, 34.42], [-0.41, 2.21, 34.25], [-10.58, 0.89, 33.56], [-4.72, 9.64, 33.48], [-8.65, 2.11, 32.89], [-2.68, 10.7, 33.61], [-6.69, 0.83, 32.67], [-1.15, 9.42, 32.53], [-11.06, 10.8, 31.66], [-8.79, 9.46, 31.56], [-6.32, 10.25, 31.24], [-7.53, 7.29, 56.59], [-5.5, 6.03, 57.41], [-3.84, 7.53, 56.14], [-7.86, 3.8, 55.58], [-1.48, 6.37, 55.82], [-5.88, 5.05, 55.35], [-11.88, 7.69, 54.79], [-9.81, 6.71, 54.84], [-4.02, 3.79, 54.57], [-8.11, 8.07, 53.84], [-2.15, 5.05, 53.97], [-6.38, 6.5, 53.49], [-0.3, 3.67, 53.44], [-4.43, 7.96, 52.59], [-10.26, 5.17, 52.72], [-8.54, 3.44, 51.89], [-2.52, 6.3, 51.99], [-6.64, 5.09, 51.32], [-0.65, 8.0, 51.32], [-4.7, 3.61, 50.46], [-10.69, 6.51, 50.46], [-2.95, 5.08, 50.01], [-8.94, 7.99, 50.01], [-7.09, 6.72, 49.35], [-1.1, 3.81, 49.35], [-5.24, 7.99, 48.69], [-11.23, 5.08, 48.69], [-3.49, 6.52, 48.24], [-9.47, 3.61, 48.24], [-1.55, 8.0, 47.39], [-7.54, 5.09, 47.39], [-5.69, 3.4, 46.74], [-11.68, 6.31, 46.74], [-3.84, 5.09, 46.1], [-9.82, 8.0, 46.1], [-1.9, 3.61, 45.24], [-7.88, 6.51, 45.24], [-0.15, 5.08, 44.79], [-6.13, 7.99, 44.79], [-4.28, 6.72, 44.13], [-10.27, 3.81, 44.13], [-2.44, 7.99, 43.47], [-8.42, 5.08, 43.47], [-0.68, 6.52, 43.02], [-6.67, 3.61, 43.02], [-10.72, 8.0, 42.16], [-4.73, 5.09, 42.16], [-2.88, 3.4, 41.52], [-8.87, 6.31, 41.52], [-1.03, 5.09, 40.87], [-7.02, 8.0, 40.87], [-11.07, 3.61, 40.02], [-5.08, 6.51, 40.02], [-9.32, 5.08, 39.56], [-3.33, 7.99, 39.56], [-1.48, 6.72, 38.91], [-7.46, 3.81, 38.91], [-11.61, 7.99, 38.24], [-5.62, 5.08, 38.24], [-9.85, 6.52, 37.79], [-3.86, 3.61, 37.79], [-7.91, 8.0, 36.94], [-1.93, 5.09, 36.94], [-0.04, 3.42, 36.27], [-6.02, 6.32, 36.34], [-10.12, 5.07, 35.65], [-4.29, 8.06, 35.55], [-8.2, 3.56, 34.75], [-2.27, 6.59, 34.8], [-6.44, 5.09, 34.41], [-0.44, 8.0, 34.28], [-10.58, 6.67, 33.62], [-4.73, 3.78, 33.35], [-8.62, 7.91, 33.25], [-2.69, 4.85, 33.39], [-6.67, 6.72, 32.75], [-1.11, 3.5, 32.38], [-10.74, 4.65, 31.95], [-8.98, 3.12, 30.8], [-6.94, 4.42, 31.59]], "relaxed_positions_A": [[-6.99, 2.22, 6.59], [-5.0, 0.53, 7.46], [-5.0, 5.28, 7.41], [-6.99, 10.08, 8.59], [-6.99, 4.04, 8.65], [-4.99, 7.88, 9.57], [-4.99, 1.49, 9.84], [-6.99, 6.42, 10.67], [-6.99, 11.21, 10.91], [-4.99, 9.39, 11.74], [-6.99, 3.57, 12.69], [-4.99, 5.38, 13.47], [-4.99, 0.63, 13.69], [-6.99, 7.3, 14.57], [-6.99, 2.0, 14.86], [-4.99, 9.64, 15.57], [-4.99, 4.33, 15.85], [-6.99, 11.0, 16.74], [-6.99, 6.26, 16.96], [-4.99, 8.07, 17.74], [-6.99, 2.25, 18.69], [-4.99, 0.44, 19.47], [-4.99, 5.18, 19.68], [-6.99, 10.15, 20.57], [-6.99, 3.82, 20.85], [-4.99, 7.81, 21.57], [-4.99, 1.49, 21.85], [-6.99, 6.45, 22.74], [-6.99, 11.2, 22.95], [-4.99, 9.39, 23.73], [-6.95, 3.55, 24.67], [-5.05, 5.28, 25.54], [-5.01, 0.53, 25.71], [-7.02, 7.25, 26.59], [-6.96, 2.08, 26.91], [-4.91, 9.47, 27.54], [-5.02, 4.27, 27.92], [-6.9, 11.1, 28.81], [-6.98, 6.13, 28.93], [-5.08, 8.03, 29.89], [-3.0, 2.22, 6.59], [-1.01, 0.53, 7.46], [-1.0, 5.28, 7.41], [-2.99, 10.08, 8.59], [-3.0, 4.04, 8.65], [-1.0, 7.88, 9.57], [-1.0, 1.49, 9.84], [-3.0, 6.42, 10.67], [-3.0, 11.21, 10.91], [-1.0, 9.39, 11.74], [-2.99, 3.57, 12.69], [-1.0, 5.38, 13.47], [-1.0, 0.63, 13.69], [-2.99, 7.3, 14.57], [-2.99, 2.0, 14.86], [-1.0, 9.64, 15.57], [-1.0, 4.33, 15.85], [-2.99, 11.0, 16.74], [-2.99, 6.26, 16.96], [-1.0, 8.07, 17.74], [-2.99, 2.25, 18.69], [-1.0, 0.44, 19.47], [-1.0, 5.18, 19.68], [-2.99, 10.15, 20.57], [-2.99, 3.82, 20.85], [-1.0, 7.81, 21.57], [-1.0, 1.49, 21.85], [-2.99, 6.45, 22.74], [-2.99, 11.2, 22.95], [-1.0, 9.39, 23.73], [-3.02, 3.47, 24.8], [-1.07, 5.32, 25.51], [-0.98, 0.5, 25.76], [-2.98, 7.65, 26.55], [-3.0, 1.75, 26.88], [-1.26, 9.23, 27.7], [-1.14, 4.26, 27.9], [-3.05, 10.84, 28.85], [-3.07, 6.15, 30.25], [-0.97, 7.7, 29.99], [-10.98, 2.22, 6.59], [-8.99, 0.53, 7.46], [-8.99, 5.28, 7.41], [-10.98, 10.08, 8.59], [-10.98, 4.04, 8.65], [-8.99, 7.88, 9.57], [-8.98, 1.49, 9.84], [-10.98, 6.42, 10.67], [-10.98, 11.21, 10.91], [-8.98, 9.39, 11.74], [-10.98, 3.57, 12.69], [-8.98, 5.38, 13.47], [-8.98, 0.63, 13.69], [-10.98, 7.3, 14.57], [-10.98, 2.0, 14.86], [-8.98, 9.64, 15.57], [-8.98, 4.33, 15.85], [-10.98, 11.0, 16.74], [-10.98, 6.26, 16.96], [-8.98, 8.07, 17.74], [-10.98, 2.25, 18.69], [-8.98, 0.44, 19.47], [-8.98, 5.18, 19.68], [-10.98, 10.15, 20.57], [-10.98, 3.82, 20.85], [-8.98, 7.81, 21.57], [-8.98, 1.49, 21.85], [-10.98, 6.45, 22.74], [-10.98, 11.2, 22.95], [-8.98, 9.39, 23.73], [-11.06, 3.57, 24.72], [-9.06, 5.42, 25.42], [-9.01, 0.69, 25.75], [-10.99, 7.13, 26.64], [-11.03, 1.99, 26.93], [-9.05, 9.97, 27.76], [-8.96, 4.25, 27.74], [-10.97, 11.23, 28.98], [-11.19, 5.83, 28.88], [-9.11, 7.98, 29.65], [-7.49, 1.55, 56.54], [-5.46, 0.29, 57.36], [-3.81, 1.79, 56.09], [-7.82, 9.69, 55.53], [-1.45, 0.63, 55.77], [-5.84, 10.94, 55.29], [-11.84, 1.95, 54.73], [-9.77, 0.97, 54.78], [-3.99, 9.68, 54.52], [-8.07, 2.33, 53.78], [-2.11, 10.94, 53.92], [-6.34, 0.75, 53.43], [-0.26, 9.56, 53.39], [-4.4, 2.22, 52.54], [-10.22, 11.06, 52.67], [-8.5, 9.33, 51.84], [-2.48, 0.56, 51.93], [-6.6, 10.98, 51.26], [-0.62, 2.25, 51.26], [-4.66, 9.5, 50.41], [-10.65, 0.77, 50.41], [-2.91, 10.97, 49.96], [-8.9, 2.24, 49.96], [-7.05, 0.98, 49.3], [-1.06, 9.7, 49.3], [-5.2, 2.24, 48.64], [-11.19, 10.97, 48.64], [-3.45, 0.77, 48.18], [-9.44, 9.5, 48.18], [-1.51, 2.25, 47.33], [-7.5, 10.98, 47.33], [-5.65, 9.29, 46.68], [-11.64, 0.57, 46.68], [-3.8, 10.98, 46.04], [-9.79, 2.25, 46.04], [-1.86, 9.5, 45.19], [-7.85, 0.77, 45.19], [-0.11, 10.97, 44.73], [-6.1, 2.24, 44.73], [-4.24, 0.98, 44.08], [-10.23, 9.7, 44.08], [-2.4, 2.24, 43.41], [-8.39, 10.97, 43.41], [-0.64, 0.77, 42.96], [-6.63, 9.5, 42.96], [-10.68, 2.25, 42.11], [-4.69, 10.98, 42.11], [-2.85, 9.29, 41.46], [-8.83, 0.57, 41.46], [-1.0, 10.98, 40.82], [-6.98, 2.25, 40.82], [-11.03, 9.5, 39.96], [-5.04, 0.77, 39.96], [-9.28, 10.97, 39.51], [-3.29, 2.24, 39.51], [-1.44, 0.98, 38.85], [-7.43, 9.7, 38.85], [-11.57, 2.24, 38.19], [-5.58, 10.97, 38.19], [-9.81, 0.77, 37.74], [-3.83, 9.5, 37.74], [-7.88, 2.25, 36.89], [-1.89, 10.98, 36.89], [-0.04, 9.27, 36.22], [-5.96, 0.62, 36.3], [-10.22, 11.03, 35.56], [-4.34, 2.43, 35.44], [-8.19, 9.58, 34.88], [-2.25, 1.01, 34.8], [-6.39, 11.02, 34.39], [-0.41, 2.36, 34.16], [-10.57, 0.98, 33.53], [-4.65, 9.69, 33.47], [-8.61, 2.15, 32.88], [-2.64, 10.8, 33.58], [-6.64, 0.88, 32.63], [-1.06, 9.54, 32.52], [-10.97, 10.92, 31.59], [-8.75, 9.49, 31.51], [-6.27, 10.26, 31.23], [-7.49, 7.36, 56.54], [-5.46, 6.11, 57.36], [-3.81, 7.61, 56.09], [-7.82, 3.87, 55.53], [-1.45, 6.45, 55.77], [-5.84, 5.12, 55.29], [-11.84, 7.77, 54.73], [-9.77, 6.79, 54.78], [-3.99, 3.86, 54.52], [-8.07, 8.15, 53.78], [-2.11, 5.12, 53.92], [-6.34, 6.57, 53.43], [-0.26, 3.75, 53.39], [-4.4, 8.04, 52.54], [-10.22, 5.24, 52.67], [-8.5, 3.51, 51.84], [-2.48, 6.37, 51.93], [-6.6, 5.16, 51.26], [-0.62, 8.07, 51.26], [-4.66, 3.68, 50.41], [-10.65, 6.59, 50.41], [-2.91, 5.15, 49.96], [-8.9, 8.06, 49.96], [-7.05, 6.79, 49.3], [-1.06, 3.89, 49.3], [-5.2, 8.06, 48.64], [-11.19, 5.15, 48.64], [-3.45, 6.59, 48.18], [-9.44, 3.68, 48.18], [-1.51, 8.07, 47.33], [-7.5, 5.16, 47.33], [-5.65, 3.47, 46.68], [-11.64, 6.38, 46.68], [-3.8, 5.16, 46.04], [-9.79, 8.07, 46.04], [-1.86, 3.68, 45.19], [-7.85, 6.59, 45.19], [-0.11, 5.15, 44.73], [-6.1, 8.06, 44.73], [-4.24, 6.79, 44.08], [-10.23, 3.89, 44.08], [-2.4, 8.06, 43.41], [-8.39, 5.15, 43.41], [-0.64, 6.59, 42.96], [-6.63, 3.68, 42.96], [-10.68, 8.07, 42.11], [-4.69, 5.16, 42.11], [-2.85, 3.47, 41.46], [-8.83, 6.38, 41.46], [-1.0, 5.16, 40.82], [-6.98, 8.07, 40.82], [-11.03, 3.68, 39.96], [-5.04, 6.59, 39.96], [-9.28, 5.15, 39.51], [-3.29, 8.06, 39.51], [-1.44, 6.79, 38.85], [-7.43, 3.89, 38.85], [-11.57, 8.06, 38.19], [-5.58, 5.15, 38.19], [-9.81, 6.59, 37.74], [-3.83, 3.68, 37.74], [-7.88, 8.07, 36.89], [-1.89, 5.16, 36.89], [-0.0, 3.5, 36.21], [-5.98, 6.4, 36.28], [-10.09, 5.15, 35.59], [-4.17, 8.08, 35.52], [-8.15, 3.64, 34.7], [-2.21, 6.59, 34.71], [-6.35, 5.16, 34.35], [-0.45, 8.05, 34.25], [-10.58, 6.74, 33.56], [-4.65, 3.9, 33.25], [-8.61, 7.97, 33.23], [-2.7, 5.26, 32.85], [-6.69, 6.76, 32.69], [-1.08, 3.61, 32.23], [-10.66, 4.65, 31.97], [-8.92, 3.12, 30.77], [-6.87, 4.34, 31.68]], "largest_force_eV_per_A": 0.025}, "notes_on_the_results": {"warnings": ["MgSiAs₂'s bare levels, and so the dipole, are those of its partly filled plane, and may be far from a real surface's. So may the line-up, where the crystals hardly bond.", "The joined cell has rearranged, moving an atom of Sb in Sb₂Se₃ by 1.3 Å and an atom of Mg in MgSiAs₂ by 1.6 Å, and another search could end elsewhere.", "The crystals have begun to react or mix, and the values include that. These atoms have lost at least half of their shortest bonds to their own crystal, and are bonded to the other: 1 Sb of Sb₂Se₃ (from Se to Si).", "Alone, the slab of MgSiAs₂ has rearranged, moving an atom of Mg by 1.3 Å, much as in the joined cell. Its bare levels are that slab's, and the work is measured against it."]}, "run_times": ["structure search with the learned potential PET-MAD and D3 (280 atoms): 633 s on 16 vCPUs (Intel Xeon).", "r²SCAN+rVV10 potentials and edges of a bulk crystal in our DFT code, 2 runs (8 to 20 atoms): 14 to 27 s each on 16 vCPUs (AMD EPYC, Intel Xeon).", "HSE06 band edges of a bulk crystal in our DFT code, 2 runs (8 to 20 atoms): 16 to 43 s each on 16 vCPUs (AMD EPYC).", "r²SCAN+rVV10 relaxation of a slab in our DFT code, 2 runs (280 atoms): 744 to 1,389 s each on 60 vCPUs (AMD EPYC, Intel Xeon).", "r²SCAN+rVV10 single point of a slab in our DFT code, 2 runs (280 atoms): 426 to 463 s each on 60 vCPUs (Intel Xeon).", "r²SCAN+rVV10 relaxation of a slab in our DFT code, 3 runs (120 to 160 atoms): 305 to 561 s each on 16 vCPUs (AMD EPYC, Intel Xeon).", "r²SCAN+rVV10 single point of a slab in our DFT code, 3 runs (120 to 160 atoms): 195 to 302 s each on 16 vCPUs (Intel Xeon).", "r²SCAN+rVV10 relaxation of a slab in our DFT code, with no result as it stopped with an error, 4 runs: 437 to 757 s each on 16 vCPUs (Intel Xeon).", "r²SCAN+rVV10 single point of a slab in our DFT code, with no result as it stopped with an error, 4 runs: 387 to 684 s each on 16 vCPUs (Intel Xeon)."]}